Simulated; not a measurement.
{"series": "The (111) films of Ir (fcc), with N on the upper face", "what_changes": "the thickness", "about": "These values are gathered from the members' own records, and the series may have further members that aren't given here. A pair of members is compared in the methods that have both. The methods disagree on it if two put it in opposite orders, each by more than any stated margin, and it's otherwise too close to tell if one is within that margin. Signs are counted likewise. A percentage is null where the mean size is within the margin. Agreement between methods doesn't show that they're right.", "quantities": [{"quantity": "the ballistic conductance per area along [10-1], in 1/(fΩ m²)", "methods_and_checks": ["Plane-wave DFT in VASP, for perfect, free-standing cuts through the crystal, relaxed in r²SCAN, and scaled to each other method's lattice. The cover has one atom in every 2 repeats of the bare film, or 7.8 per nm². It's perfectly ordered, so it changes the bands but scatters nothing. Its atoms lie 2.7 Å apart, in rows that are 4.7 Å apart and run at 60° to [10-1] and 30° to [1-21]. PBEsol+SOC has spin–orbit coupling. Sizes are nominal. The ballistic conductance counts the open channels at 300 K, and isn't a resistivity. It hasn't been checked against measurements."], "members": [{"member": "0.67 nm, of Ir6N", "note": "In r²SCAN the cover is unstable to its molecules at this coverage.", "r²SCAN": 1.32, "PBEsol": 1.35, "RPBE": 1.31, "PBEsol+SOC": 1.24}, {"member": "1.11 nm, of Ir10N", "note": "In r²SCAN the cover is unstable to its molecules at this coverage. Of the bare film. The largest moment in r²SCAN was 0.16 μB in the relaxation, and 0.00 μB in a final run from those moments, with a narrower smearing and denser k-points, so the moments are unsure.", "r²SCAN": 1.41, "PBEsol": 1.4, "RPBE": 1.38, "PBEsol+SOC": 1.26}, {"member": "1.78 nm, of Ir16N", "note": "In r²SCAN the cover is unstable to its molecules at this coverage.", "r²SCAN": 1.47, "PBEsol": 1.47, "RPBE": 1.44, "PBEsol+SOC": 1.32}, {"member": "3.11 nm, of Ir28N", "note": "In r²SCAN the cover is unstable to its molecules at this coverage.", "r²SCAN": 1.47, "PBEsol": 1.47, "RPBE": 1.45, "PBEsol+SOC": 1.36}], "agreement": {"margin": 0.06, "all methods": {"on_each_member's_sign": {"agree": 4, "disagree": 0}, "on_each_pair's_order": {"agree": 2, "disagree": 0, "too_close_to_tell": 4}}, "PBEsol against r²SCAN": {"on_each_member's_sign": {"agree": 4, "disagree": 0}, "on_each_pair's_order": {"agree": 2, "disagree": 0, "too_close_to_tell": 4}, "mean_difference": 0.005, "mean_absolute_difference_as_percent_of_the_mean_size": 0.7, "mean_absolute_difference_in_changes_between_members_as_percent_of_their_mean_size": 23.5}, "RPBE against r²SCAN": {"on_each_member's_sign": {"agree": 4, "disagree": 0}, "on_each_pair's_order": {"agree": 3, "disagree": 0, "too_close_to_tell": 3}, "mean_difference": -0.0225, "mean_absolute_difference_as_percent_of_the_mean_size": 1.6, "mean_absolute_difference_in_changes_between_members_as_percent_of_their_mean_size": 13.7}, "PBEsol+SOC against r²SCAN": {"on_each_member's_sign": {"agree": 4, "disagree": 0}, "on_each_pair's_order": {"agree": 2, "disagree": 0, "too_close_to_tell": 4}, "mean_difference": -0.122, "mean_absolute_difference_as_percent_of_the_mean_size": 8.6, "mean_absolute_difference_in_changes_between_members_as_percent_of_their_mean_size": 49.0}}}, {"quantity": "the ballistic conductance per area along [1-21], in 1/(fΩ m²)", "methods_and_checks": ["Plane-wave DFT in VASP, for perfect, free-standing cuts through the crystal, relaxed in r²SCAN, and scaled to each other method's lattice. The cover has one atom in every 2 repeats of the bare film, or 7.8 per nm². It's perfectly ordered, so it changes the bands but scatters nothing. Its atoms lie 2.7 Å apart, in rows that are 4.7 Å apart and run at 60° to [10-1] and 30° to [1-21]. PBEsol+SOC has spin–orbit coupling. Sizes are nominal. The ballistic conductance counts the open channels at 300 K, and isn't a resistivity. It hasn't been checked against measurements."], "members": [{"member": "0.67 nm, of Ir6N", "note": "In r²SCAN the cover is unstable to its molecules at this coverage.", "r²SCAN": 1.36, "PBEsol": 1.38, "RPBE": 1.34, "PBEsol+SOC": 1.3}, {"member": "1.11 nm, of Ir10N", "note": "In r²SCAN the cover is unstable to its molecules at this coverage. Of the bare film. The largest moment in r²SCAN was 0.16 μB in the relaxation, and 0.00 μB in a final run from those moments, with a narrower smearing and denser k-points, so the moments are unsure.", "r²SCAN": 1.45, "PBEsol": 1.44, "RPBE": 1.42, "PBEsol+SOC": 1.34}, {"member": "1.78 nm, of Ir16N", "note": "In r²SCAN the cover is unstable to its molecules at this coverage.", "r²SCAN": 1.47, "PBEsol": 1.48, "RPBE": 1.45, "PBEsol+SOC": 1.37}, {"member": "3.11 nm, of Ir28N", "note": "In r²SCAN the cover is unstable to its molecules at this coverage.", "r²SCAN": 1.5, "PBEsol": 1.51, "RPBE": 1.48, "PBEsol+SOC": 1.41}], "agreement": {"margin": 0.06, "all methods": {"on_each_member's_sign": {"agree": 4, "disagree": 0}, "on_each_pair's_order": {"agree": 2, "disagree": 0, "too_close_to_tell": 4}}, "PBEsol against r²SCAN": {"on_each_member's_sign": {"agree": 4, "disagree": 0}, "on_each_pair's_order": {"agree": 2, "disagree": 0, "too_close_to_tell": 4}, "mean_difference": 0.0075, "mean_absolute_difference_as_percent_of_the_mean_size": 0.9, "mean_absolute_difference_in_changes_between_members_as_percent_of_their_mean_size": 20.5}, "RPBE against r²SCAN": {"on_each_member's_sign": {"agree": 4, "disagree": 0}, "on_each_pair's_order": {"agree": 3, "disagree": 0, "too_close_to_tell": 3}, "mean_difference": -0.0225, "mean_absolute_difference_as_percent_of_the_mean_size": 1.6, "mean_absolute_difference_in_changes_between_members_as_percent_of_their_mean_size": 6.8}, "PBEsol+SOC against r²SCAN": {"on_each_member's_sign": {"agree": 4, "disagree": 0}, "on_each_pair's_order": {"agree": 2, "disagree": 0, "too_close_to_tell": 4}, "mean_difference": -0.09, "mean_absolute_difference_as_percent_of_the_mean_size": 6.2, "mean_absolute_difference_in_changes_between_members_as_percent_of_their_mean_size": 36.4}}}, {"quantity": "the adsorption energy over half a molecule, in eV", "methods_and_checks": ["Plane-wave DFT in VASP, for perfect, free-standing cuts through the crystal, relaxed in r²SCAN, and scaled to each other method's lattice. The cover has one atom in every 2 repeats of the bare film, or 7.8 per nm². It's perfectly ordered, so it changes the bands but scatters nothing. Its atoms lie 2.7 Å apart, in rows that are 4.7 Å apart and run at 60° to [10-1] and 30° to [1-21]. PBEsol+SOC has spin–orbit coupling. Sizes are nominal. The ballistic conductance counts the open channels at 300 K, and isn't a resistivity. It hasn't been checked against measurements."], "members": [{"member": "0.67 nm, of Ir6N", "note": "In r²SCAN the cover is unstable to its molecules at this coverage.", "r²SCAN": 0.2, "PBEsol": -0.03, "RPBE": 0.49}, {"member": "1.11 nm, of Ir10N", "note": "In r²SCAN the cover is unstable to its molecules at this coverage. Of the bare film. The largest moment in r²SCAN was 0.16 μB in the relaxation, and 0.00 μB in a final run from those moments, with a narrower smearing and denser k-points, so the moments are unsure.", "r²SCAN": 0.24, "PBEsol": 0.0, "RPBE": 0.52}, {"member": "1.78 nm, of Ir16N", "note": "In r²SCAN the cover is unstable to its molecules at this coverage.", "r²SCAN": 0.25, "PBEsol": 0.04, "RPBE": 0.54}, {"member": "3.11 nm, of Ir28N", "note": "In r²SCAN the cover is unstable to its molecules at this coverage.", "r²SCAN": 0.25, "PBEsol": 0.02, "RPBE": 0.53}], "agreement": {"margin": 0.03, "all methods": {"on_each_member's_sign": {"agree": 1, "disagree": 0, "too_close_to_tell": 3}, "on_each_pair's_order": {"agree": 2, "disagree": 0, "too_close_to_tell": 4}}, "PBEsol against r²SCAN": {"on_each_member's_sign": {"agree": 1, "disagree": 0, "too_close_to_tell": 3}, "on_each_pair's_order": {"agree": 2, "disagree": 0, "too_close_to_tell": 4}, "mean_difference": -0.228, "mean_absolute_difference_as_percent_of_the_mean_size": 96.8, "mean_absolute_difference_in_changes_between_members_as_percent_of_their_mean_size": null}, "RPBE against r²SCAN": {"on_each_member's_sign": {"agree": 4, "disagree": 0}, "on_each_pair's_order": {"agree": 2, "disagree": 0, "too_close_to_tell": 4}, "mean_difference": 0.285, "mean_absolute_difference_as_percent_of_the_mean_size": 121.3, "mean_absolute_difference_in_changes_between_members_as_percent_of_their_mean_size": null}}}]}